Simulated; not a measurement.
{"material": "F-43m SiC(110) on R-3 BiI₃(01-12)", "family": "junctions of semiconductors and insulators", "design": {"substrate": "BiI3", "film": "SiC", "fit": 1}, "method": "One abrupt interface between two stoichiometric slabs in vacuum, at 0 K, with the film strained to the substrate. Indices are on the axes of each space group's standard setting. Each crystal was relaxed beforehand in r²SCAN+rVV10 in VASP. The learned potential PET-MAD ranked its faces and endings, and with D3 chose the arrangement, and but for magnetic metals and some other magnets set the film's thinning and inner displacements and each slab's far face, which DFT holds as they are. r²SCAN+rVV10 in our DFT code (PAW, 480 eV, dipole correction) relaxed up to 6 Å on each side of the interface, and the same atoms of each slab alone, for up to three pairs of endings. The values are those of the pair with the highest work of separation less the cost of its two cuts, which is the potential's less what the bare slabs gain in DFT. Band edges are those of the unstrained bulk crystals in HSE06, plus any spin–orbit shift, lined up by the atoms' potentials in each slab's middle, and followed to the interface along any field there. The spin–orbit shifts of BiI₃ are HSE06's own, on that build. They're how far the whole zone's edges move, against the mean potential, when the coupling is turned on.", "check_against_measurements": {"summary": "The valence offsets were compared with published measurements on 103 pairs, whatever face was measured, and the conduction offsets on 40, many of them derived from measured gaps. They were 0.91 and 0.93 eV off (root mean square). Half of the valence offsets were within 0.38 eV, but 19 missed by over 1 eV, and the worst by 3.9 eV. Sorted afterwards, those with a face that is said to be made neutral by a partly filled plane, or with a warning of a field, did no better than predicting no change, and those with a gap of over 6 eV were about 1.2 eV off. The work and the dipole are unchecked. About a fifth of the library was added after this comparison: most of its magnets, ordered alloys and semimetals, every crystal of over 24 atoms, and those with Pr, Nd or a noble gas.", "properties": {"valence offset": {"bar": "missed, with a mean error in a change of 0.92 eV, against a bar of 0.35 and 1.76 for predicting no change", "least_change_taken_as_resolved": "0.95 eV"}, "conduction offset": {"bar": "missed, with a mean error in a change of 0.70 eV, against a bar of 0.35 and 1.42 for predicting no change", "least_change_taken_as_resolved": "0.95 eV"}}}, "known_limit": "Our DFT code often warns that a k-mesh, which is shifted off Γ, lacks the crystal's symmetry. For 107 bulk crystals with that warning, the HSE06 gaps were within 0.1 eV of VASP's. Its effect on the slabs is untested.", "warnings": ["Nothing tests how far the two crystals would react in time, or whether this interface could be grown. Other faces, endings or oxygen contents can give very different values."], "caution": "Some of these results are doubtful; see the notes after them.", "substrate": {"formula": "BiI3", "space_group": "R-3", "lattice_lengths_A": [7.559, 7.559, 20.903], "face": "(01-12)", "cells_in_the_ending": 1, "outer_planes_before_relaxing": "I₂, Bi at 0.9 Å, I₂ at 1.9 Å, Bi at 2.8 Å", "on_the_relaxed_bare_face": "each element's outermost atom lies at a depth of 0.0 Å for I and 1.1 Å for Bi", "hse06_gap_eV": 1.8, "r2scan_rvv10_gap_without_spin_orbit_coupling_eV": 2.73, "spin_orbit_coupling_included": true, "bare_ionisation_energy_eV": 6.61, "bare_electron_affinity_eV": 4.81}, "film": {"formula": "SiC", "space_group": "F-43m", "lattice_lengths_A": [4.35, 4.35, 4.35], "face": "(110)", "cells_in_the_ending": 1, "outer_planes_before_relaxing": "SiC, SiC at 1.5 Å", "on_the_relaxed_bare_face": "each element's outermost atom lies at a depth of 0.0 Å for C and 0.2 Å for Si", "note": "The lattice lengths are the unstrained crystal's, and the bare levels the strained film's.", "hse06_gap_eV": 2.22, "r2scan_rvv10_gap_without_spin_orbit_coupling_eV": 1.68, "spin_orbit_coupling_included": false, "bare_ionisation_energy_eV": 6.83, "bare_electron_affinity_eV": 4.61}, "fit": "9 cells of SiC(110) on 2 of BiI₃(01-12), with [1-11] along [2-1-10], in 124.3 Å² and 280 atoms; the film is strained by +2.9% and +0.3% in the plane and −0.4% along its normal", "values": {"valence_offset_eV": -0.45, "conduction_offset_eV": -0.02, "work_of_separation_J_per_m2": 0.73, "shortest_distance_across_A": 2.21, "interface_dipole_eV": -0.22, "alignment": "between types I and II, as the two conduction edges are nearly level"}, "standard_errors": {}, "definitions": {"valence_offset_eV": "The film's valence edge less the substrate's.", "conduction_offset_eV": "The film's conduction edge less the substrate's.", "work_of_separation_J_per_m2": "The energy to part the interface into two relaxed slabs, with the film still strained.", "shortest_distance_across_A": "The shortest distance between an atom of the substrate and one of the film.", "interface_dipole_eV": "How far joining raises the film's levels against the substrate's, from where a common vacuum level puts them."}, "search": ["the learned potential PET-MAD, with D3's dispersion, relaxed 64 placings of 2 pairs of endings, and has a work of separation of 0.76 J/m² for this one", "BiI₃ ends, before relaxing and in one cell of its face, in I₂, Bi at 0.9 Å, I₂ at 1.9 Å, Bi at 2.8 Å", "SiC ends, before relaxing and in one cell of its face, in SiC, SiC at 1.5 Å"], "other_endings": ["in the same DFT with BiI₃ ending in I, I at 1.9 Å, Bi at 2.8 Å (the cut goes through a plane of I₂, and leaves it partly filled, with I), which ranks 0.13 J/m² behind: valence offset −0.06 eV, conduction offset +0.37 eV, dipole −0.08 eV and work of separation 0.64 J/m², with a bare ionisation energy of 6.85 eV for BiI₃ and C–Bi nearest across (its joined cell's furthest atom, of I, moved 4.25 Å; less sure, for next to no gap in the joined cell, states deep in a bare slab's gap and a rearranged joined cell)"], "bonding": "shortest distance across 2.21 Å (C–I, the film's atom first); contacts within 1.17 times their covalent radii and 0.7 Å of both atoms' shortest: C–I 0.8 per nm² at 2.21 Å, Si–I 3.2 per nm² at 2.51–2.62 Å, C–Bi 1.6 per nm² at 2.53–2.59 Å, Si–Bi 2.4 per nm² at 2.76–2.94 Å", "structure": {"cell_A": [[7.559, 0.0, 0.0], [0.0, 16.443, 0.0], [0.0, 0.0, 53.76]], "symbols": "I I Bi I I Bi I I I I Bi I I Bi I I I I Bi I I Bi I I I I Bi I I Bi I I I I Bi I I Bi I I I I Bi I I Bi I I I I Bi I I Bi I I I I Bi I I Bi I I Si C Si C Si C Si C Si C Si C Si C Si C Si C Si C Si C Si C Si C Si C Si C Si C Si C Si C Si C Si C Si C Si C Si C Si C Si C Si C Si C Si C Si C Si C Si C Si C Si C Si C Si C Si C Si C Si C Si C Si C Si C Si C Si C Si C Si C Si C Si C Si C Si C Si C Si C Si C Si C Si C Si C Si C Si C Si C Si C Si C Si C Si C Si C Si C Si C Si C Si C Si C Si C Si C Si C Si C Si C Si C Si C Si C Si C Si C Si C Si C Si C Si C Si C Si C Si C Si C Si C Si C Si C Si C Si C Si C Si C Si C Si C Si C Si C Si C Si C Si C Si C Si C Si C Si C Si C Si C Si C Si C", "substrate_atoms": 64, "positions_from_the_learned_potential_A": [[2.53, 1.09, 7.06], [1.18, 5.06, 7.12], [0.17, 7.52, 8.13], [6.29, 2.27, 8.85], [5.06, 6.26, 9.0], [3.92, 0.82, 9.8], [2.54, 3.41, 10.74], [1.26, 7.4, 10.83], [6.31, 4.61, 12.6], [5.02, 0.39, 12.66], [3.78, 3.08, 13.54], [2.5, 5.75, 14.43], [1.28, 1.54, 14.5], [0.0, 4.22, 15.4], [6.31, 6.9, 16.27], [5.03, 2.68, 16.33], [2.53, 8.08, 18.15], [1.24, 3.86, 18.21], [0.0, 6.55, 19.08], [6.28, 1.0, 19.98], [5.06, 5.01, 20.05], [3.78, 7.69, 20.94], [2.54, 2.16, 21.81], [1.25, 6.16, 21.88], [6.0, 3.56, 24.09], [5.1, 7.49, 23.81], [3.63, 1.93, 24.55], [1.98, 4.22, 25.63], [1.64, 15.96, 25.37], [0.77, 0.69, 28.12], [7.45, 5.33, 28.27], [4.11, 1.91, 27.78], [2.53, 9.31, 7.06], [1.18, 13.28, 7.12], [0.17, 15.75, 8.13], [6.29, 10.49, 8.85], [5.06, 14.49, 9.0], [3.92, 9.04, 9.8], [2.54, 11.63, 10.74], [1.26, 15.63, 10.83], [6.31, 12.83, 12.6], [5.02, 8.61, 12.66], [3.78, 11.3, 13.54], [2.5, 13.97, 14.43], [1.28, 9.76, 14.5], [0.0, 12.44, 15.4], [6.31, 15.12, 16.27], [5.03, 10.91, 16.33], [2.53, 16.3, 18.15], [1.24, 12.08, 18.21], [0.0, 14.77, 19.08], [6.28, 9.23, 19.98], [5.06, 13.24, 20.05], [3.78, 15.91, 20.94], [2.54, 10.38, 21.81], [1.25, 14.38, 21.88], [6.67, 11.54, 24.46], [5.2, 15.72, 23.65], [4.08, 10.17, 24.45], [3.82, 12.51, 27.59], [2.21, 8.89, 26.38], [0.8, 11.66, 28.24], [6.45, 14.77, 27.76], [6.21, 8.99, 27.78], [2.15, 1.59, 46.48], [1.37, 0.01, 46.7], [2.03, 15.48, 45.26], [1.38, 2.73, 45.23], [2.03, 1.78, 43.66], [1.4, 16.4, 43.69], [2.03, 15.48, 42.16], [1.4, 2.71, 42.15], [2.03, 1.78, 40.63], [1.4, 16.4, 40.63], [2.03, 15.48, 39.09], [1.4, 2.7, 39.09], [2.03, 1.78, 37.56], [1.4, 16.4, 37.56], [2.03, 15.48, 36.03], [1.4, 2.7, 36.03], [2.03, 1.77, 34.51], [1.4, 16.4, 34.51], [2.04, 15.46, 32.98], [1.41, 2.69, 32.97], [2.06, 1.72, 31.43], [1.41, 16.37, 31.45], [2.09, 15.38, 29.89], [1.37, 2.68, 29.98], [7.19, 16.21, 46.48], [6.41, 14.63, 46.7], [7.07, 13.66, 45.26], [6.42, 0.9, 45.23], [7.07, 16.39, 43.66], [6.44, 14.57, 43.69], [7.07, 13.66, 42.16], [6.44, 0.88, 42.15], [7.07, 16.4, 40.63], [6.44, 14.58, 40.63], [7.07, 13.65, 39.09], [6.44, 0.87, 39.09], [7.07, 16.4, 37.56], [6.44, 14.58, 37.56], [7.07, 13.65, 36.03], [6.44, 0.87, 36.03], [7.07, 16.39, 34.51], [6.44, 14.58, 34.51], [7.07, 13.66, 32.98], [6.44, 0.88, 32.99], [7.1, 16.4, 31.47], [6.41, 14.63, 31.46], [7.08, 13.66, 30.04], [6.5, 0.94, 29.99], [4.67, 3.42, 46.48], [3.89, 1.84, 46.7], [4.55, 0.87, 45.26], [3.9, 4.56, 45.23], [4.55, 3.6, 43.66], [3.92, 1.79, 43.69], [4.55, 0.87, 42.16], [3.92, 4.53, 42.15], [4.55, 3.61, 40.63], [3.92, 1.79, 40.63], [4.55, 0.87, 39.09], [3.92, 4.53, 39.09], [4.55, 3.61, 37.56], [3.92, 1.79, 37.56], [4.55, 0.87, 36.03], [3.92, 4.53, 36.03], [4.54, 3.6, 34.51], [3.92, 1.79, 34.49], [4.55, 0.86, 32.97], [3.92, 4.53, 32.97], [4.5, 3.61, 31.4], [3.94, 1.8, 31.4], [4.65, 0.74, 29.95], [3.82, 4.6, 29.96], [2.15, 7.07, 46.48], [1.37, 5.49, 46.7], [2.03, 4.52, 45.26], [1.38, 8.21, 45.23], [2.03, 7.26, 43.66], [1.4, 5.44, 43.69], [2.03, 4.52, 42.16], [1.4, 8.19, 42.15], [2.03, 7.26, 40.63], [1.4, 5.44, 40.63], [2.03, 4.52, 39.09], [1.4, 8.18, 39.09], [2.03, 7.26, 37.56], [1.4, 5.44, 37.56], [2.03, 4.52, 36.03], [1.4, 8.18, 36.03], [2.02, 7.26, 34.5], [1.4, 5.44, 34.5], [2.03, 4.51, 32.99], [1.41, 8.17, 32.98], [2.01, 7.28, 31.38], [1.38, 5.44, 31.44], [2.05, 4.37, 30.06], [1.37, 8.23, 29.99], [7.19, 5.25, 46.48], [6.41, 3.67, 46.7], [7.07, 2.69, 45.26], [6.42, 6.38, 45.23], [7.07, 5.43, 43.66], [6.44, 3.61, 43.69], [7.07, 2.69, 42.16], [6.44, 6.36, 42.15], [7.07, 5.43, 40.63], [6.44, 3.61, 40.63], [7.07, 2.69, 39.09], [6.44, 6.36, 39.09], [7.07, 5.43, 37.56], [6.44, 3.61, 37.56], [7.07, 2.69, 36.03], [6.44, 6.36, 36.03], [7.07, 5.44, 34.52], [6.44, 3.63, 34.51], [7.07, 2.68, 33.02], [6.43, 6.38, 32.99], [7.08, 5.44, 31.51], [6.39, 3.68, 31.47], [7.17, 2.58, 30.24], [6.44, 6.38, 29.97], [4.67, 8.9, 46.48], [3.89, 7.32, 46.7], [4.55, 6.35, 45.26], [3.9, 10.04, 45.23], [4.55, 9.08, 43.66], [3.92, 7.27, 43.69], [4.55, 6.35, 42.16], [3.92, 10.01, 42.15], [4.55, 9.09, 40.63], [3.92, 7.27, 40.63], [4.55, 6.35, 39.09], [3.92, 10.01, 39.09], [4.55, 9.09, 37.56], [3.92, 7.27, 37.56], [4.55, 6.35, 36.03], [3.92, 10.01, 36.03], [4.55, 9.1, 34.5], [3.92, 7.27, 34.5], [4.54, 6.35, 33.0], [3.93, 10.01, 32.99], [4.55, 9.12, 31.41], [3.93, 7.3, 31.42], [4.6, 6.15, 30.16], [3.87, 10.09, 30.05], [2.15, 12.55, 46.48], [1.37, 10.98, 46.7], [2.03, 10.0, 45.26], [1.38, 13.69, 45.23], [2.03, 12.74, 43.66], [1.4, 10.92, 43.69], [2.03, 10.0, 42.16], [1.4, 13.67, 42.15], [2.03, 12.74, 40.63], [1.4, 10.92, 40.63], [2.03, 10.0, 39.09], [1.4, 13.66, 39.09], [2.03, 12.74, 37.56], [1.4, 10.92, 37.56], [2.03, 10.0, 36.03], [1.4, 13.66, 36.03], [2.03, 12.74, 34.5], [1.4, 10.92, 34.51], [2.03, 10.0, 32.98], [1.41, 13.66, 32.97], [2.03, 12.73, 31.4], [1.39, 10.94, 31.48], [2.07, 9.92, 29.98], [1.34, 13.63, 29.92], [7.19, 10.73, 46.48], [6.41, 9.15, 46.7], [7.07, 8.17, 45.26], [6.42, 11.86, 45.23], [7.07, 10.91, 43.66], [6.44, 9.09, 43.69], [7.07, 8.18, 42.16], [6.44, 11.84, 42.15], [7.07, 10.91, 40.63], [6.44, 9.1, 40.63], [7.07, 8.17, 39.09], [6.44, 11.84, 39.09], [7.07, 10.91, 37.56], [6.44, 9.1, 37.56], [7.07, 8.17, 36.03], [6.44, 11.84, 36.03], [7.07, 10.92, 34.5], [6.44, 9.1, 34.5], [7.08, 8.2, 32.97], [6.44, 11.85, 32.97], [7.08, 10.94, 31.42], [6.43, 9.12, 31.42], [7.15, 8.16, 29.96], [6.48, 11.92, 29.93], [4.67, 14.38, 46.48], [3.89, 12.8, 46.7], [4.55, 11.83, 45.26], [3.9, 15.52, 45.23], [4.55, 14.57, 43.66], [3.92, 12.75, 43.69], [4.55, 11.83, 42.16], [3.92, 15.49, 42.15], [4.55, 14.57, 40.63], [3.92, 12.75, 40.63], [4.55, 11.83, 39.09], [3.92, 15.49, 39.09], [4.55, 14.57, 37.56], [3.92, 12.75, 37.56], [4.55, 11.83, 36.03], [3.92, 15.49, 36.03], [4.55, 14.56, 34.5], [3.92, 12.75, 34.49], [4.54, 11.83, 32.94], [3.92, 15.49, 32.99], [4.52, 14.59, 31.4], [3.93, 12.77, 31.37], [4.63, 11.72, 29.91], [3.88, 15.56, 30.01]], "relaxed_positions_A": [[2.53, 1.09, 7.06], [1.18, 5.06, 7.12], [0.17, 7.52, 8.13], [6.29, 2.27, 8.85], [5.06, 6.26, 9.0], [3.92, 0.82, 9.8], [2.54, 3.41, 10.74], [1.26, 7.4, 10.83], [6.31, 4.61, 12.6], [5.02, 0.39, 12.66], [3.78, 3.08, 13.54], [2.5, 5.75, 14.43], [1.28, 1.54, 14.5], [0.0, 4.22, 15.4], [6.31, 6.9, 16.27], [5.03, 2.68, 16.33], [2.53, 8.08, 18.15], [1.24, 3.86, 18.21], [0.0, 6.55, 19.08], [6.28, 1.0, 19.98], [5.06, 5.01, 20.05], [3.78, 7.69, 20.94], [2.54, 2.16, 21.81], [1.25, 6.16, 21.88], [6.01, 3.46, 24.13], [5.12, 7.45, 23.8], [3.62, 1.86, 24.54], [2.04, 4.24, 25.59], [1.68, 15.84, 25.41], [0.78, 0.73, 28.13], [7.38, 5.31, 28.28], [4.15, 1.92, 27.76], [2.53, 9.31, 7.06], [1.18, 13.28, 7.12], [0.17, 15.75, 8.13], [6.29, 10.49, 8.85], [5.06, 14.49, 9.0], [3.92, 9.04, 9.8], [2.54, 11.63, 10.74], [1.26, 15.63, 10.83], [6.31, 12.83, 12.6], [5.02, 8.61, 12.66], [3.78, 11.3, 13.54], [2.5, 13.97, 14.43], [1.28, 9.76, 14.5], [0.0, 12.44, 15.4], [6.31, 15.12, 16.27], [5.03, 10.91, 16.33], [2.53, 16.3, 18.15], [1.24, 12.08, 18.21], [0.0, 14.77, 19.08], [6.28, 9.23, 19.98], [5.06, 13.24, 20.05], [3.78, 15.91, 20.94], [2.54, 10.38, 21.81], [1.25, 14.38, 21.88], [6.66, 11.5, 24.44], [5.22, 15.68, 23.63], [4.04, 10.1, 24.46], [3.84, 12.48, 27.55], [2.18, 8.77, 26.34], [0.79, 11.74, 28.24], [6.42, 14.78, 27.77], [6.08, 8.99, 27.82], [2.16, 1.6, 46.5], [1.37, 0.02, 46.72], [2.03, 15.49, 45.28], [1.39, 2.74, 45.25], [2.03, 1.79, 43.68], [1.41, 16.41, 43.71], [2.03, 15.49, 42.18], [1.4, 2.72, 42.17], [2.03, 1.79, 40.65], [1.4, 16.41, 40.65], [2.03, 15.49, 39.11], [1.4, 2.71, 39.11], [2.03, 1.79, 37.58], [1.4, 16.41, 37.58], [2.03, 15.49, 36.05], [1.4, 2.71, 36.05], [2.03, 1.78, 34.52], [1.41, 16.41, 34.52], [2.04, 15.47, 32.99], [1.41, 2.69, 32.99], [2.06, 1.73, 31.44], [1.42, 16.38, 31.47], [2.05, 15.41, 29.88], [1.37, 2.69, 29.99], [7.2, 16.22, 46.5], [6.41, 14.64, 46.72], [7.07, 13.67, 45.28], [6.43, 0.91, 45.25], [7.07, 16.4, 43.68], [6.45, 14.59, 43.71], [7.07, 13.67, 42.18], [6.44, 0.89, 42.17], [7.07, 16.41, 40.65], [6.44, 14.59, 40.65], [7.07, 13.67, 39.11], [6.44, 0.89, 39.11], [7.07, 16.41, 37.58], [6.44, 14.59, 37.58], [7.07, 13.67, 36.05], [6.44, 0.89, 36.05], [7.07, 16.4, 34.53], [6.45, 14.59, 34.52], [7.07, 13.67, 32.99], [6.45, 0.89, 33.01], [7.1, 16.42, 31.47], [6.42, 14.65, 31.47], [7.08, 13.67, 30.05], [6.51, 0.96, 29.99], [4.68, 3.43, 46.5], [3.89, 1.85, 46.72], [4.55, 0.88, 45.28], [3.91, 4.57, 45.25], [4.55, 3.61, 43.68], [3.93, 1.8, 43.71], [4.55, 0.88, 42.18], [3.92, 4.54, 42.17], [4.55, 3.62, 40.65], [3.92, 1.8, 40.65], [4.55, 0.88, 39.11], [3.92, 4.54, 39.11], [4.55, 3.62, 37.58], [3.92, 1.8, 37.58], [4.55, 0.88, 36.05], [3.92, 4.54, 36.05], [4.54, 3.61, 34.52], [3.92, 1.8, 34.51], [4.56, 0.87, 32.98], [3.92, 4.53, 32.99], [4.52, 3.62, 31.4], [3.95, 1.8, 31.41], [4.66, 0.79, 29.94], [3.84, 4.59, 29.96], [2.16, 7.08, 46.5], [1.37, 5.51, 46.72], [2.03, 4.53, 45.28], [1.39, 8.22, 45.25], [2.03, 7.27, 43.68], [1.41, 5.45, 43.71], [2.03, 4.53, 42.18], [1.4, 8.2, 42.17], [2.03, 7.27, 40.65], [1.4, 5.45, 40.65], [2.03, 4.53, 39.11], [1.4, 8.19, 39.11], [2.03, 7.27, 37.58], [1.4, 5.45, 37.58], [2.03, 4.53, 36.05], [1.4, 8.19, 36.05], [2.02, 7.28, 34.52], [1.4, 5.45, 34.52], [2.03, 4.52, 33.0], [1.41, 8.18, 32.99], [2.01, 7.29, 31.39], [1.38, 5.46, 31.45], [2.06, 4.38, 30.08], [1.37, 8.23, 29.97], [7.2, 5.26, 46.5], [6.41, 3.68, 46.72], [7.07, 2.7, 45.28], [6.43, 6.39, 45.25], [7.07, 5.44, 43.68], [6.45, 3.62, 43.71], [7.07, 2.71, 42.18], [6.44, 6.37, 42.17], [7.07, 5.44, 40.65], [6.44, 3.63, 40.65], [7.07, 2.7, 39.11], [6.44, 6.37, 39.11], [7.07, 5.44, 37.58], [6.44, 3.63, 37.58], [7.07, 2.7, 36.05], [6.44, 6.37, 36.05], [7.07, 5.45, 34.53], [6.44, 3.64, 34.53], [7.08, 2.69, 33.03], [6.43, 6.39, 33.0], [7.08, 5.44, 31.52], [6.4, 3.68, 31.49], [7.17, 2.6, 30.25], [6.43, 6.37, 29.97], [4.68, 8.91, 46.5], [3.89, 7.33, 46.72], [4.55, 6.36, 45.28], [3.91, 10.05, 45.25], [4.55, 9.1, 43.68], [3.93, 7.28, 43.71], [4.55, 6.36, 42.18], [3.92, 10.02, 42.17], [4.55, 9.1, 40.65], [3.92, 7.28, 40.65], [4.55, 6.36, 39.11], [3.92, 10.02, 39.11], [4.55, 9.1, 37.58], [3.92, 7.28, 37.58], [4.55, 6.36, 36.05], [3.92, 10.02, 36.05], [4.55, 9.11, 34.51], [3.92, 7.28, 34.52], [4.54, 6.35, 33.0], [3.92, 10.02, 32.99], [4.55, 9.11, 31.43], [3.92, 7.31, 31.43], [4.58, 6.17, 30.15], [3.85, 10.12, 30.07], [2.16, 12.56, 46.5], [1.37, 10.99, 46.72], [2.03, 10.01, 45.28], [1.39, 13.7, 45.25], [2.03, 12.75, 43.68], [1.41, 10.93, 43.71], [2.03, 10.01, 42.18], [1.4, 13.68, 42.17], [2.03, 12.75, 40.65], [1.4, 10.93, 40.65], [2.03, 10.01, 39.11], [1.4, 13.67, 39.11], [2.03, 12.75, 37.58], [1.4, 10.93, 37.58], [2.03, 10.01, 36.05], [1.4, 13.67, 36.05], [2.03, 12.75, 34.51], [1.4, 10.93, 34.52], [2.03, 10.01, 32.98], [1.41, 13.67, 32.98], [2.02, 12.75, 31.41], [1.4, 10.95, 31.48], [2.02, 9.94, 29.93], [1.34, 13.64, 29.92], [7.2, 10.74, 46.5], [6.41, 9.16, 46.72], [7.07, 8.19, 45.28], [6.43, 11.87, 45.25], [7.07, 10.92, 43.68], [6.45, 9.1, 43.71], [7.07, 8.19, 42.18], [6.44, 11.85, 42.17], [7.07, 10.93, 40.65], [6.44, 9.11, 40.65], [7.07, 8.18, 39.11], [6.44, 11.85, 39.11], [7.07, 10.93, 37.58], [6.44, 9.11, 37.58], [7.07, 8.18, 36.05], [6.44, 11.85, 36.05], [7.07, 10.93, 34.51], [6.44, 9.11, 34.51], [7.08, 8.21, 32.97], [6.44, 11.85, 32.98], [7.08, 10.95, 31.42], [6.43, 9.12, 31.42], [7.14, 8.16, 29.96], [6.48, 11.93, 29.93], [4.68, 14.39, 46.5], [3.89, 12.81, 46.72], [4.55, 11.84, 45.28], [3.91, 15.53, 45.25], [4.55, 14.58, 43.68], [3.93, 12.76, 43.71], [4.55, 11.84, 42.18], [3.92, 15.51, 42.17], [4.55, 14.58, 40.65], [3.92, 12.76, 40.65], [4.55, 11.84, 39.11], [3.92, 15.5, 39.11], [4.55, 14.58, 37.58], [3.92, 12.76, 37.58], [4.55, 11.84, 36.05], [3.92, 15.5, 36.05], [4.55, 14.58, 34.52], [3.92, 12.76, 34.5], [4.55, 11.84, 32.96], [3.93, 15.5, 33.0], [4.53, 14.59, 31.42], [3.93, 12.78, 31.38], [4.63, 11.77, 29.9], [3.88, 15.58, 30.01]], "largest_force_eV_per_A": 0.077}, "notes_on_the_results": {"warnings": ["Alone, the slab of SiC has states deep in its gap, as a face that isn't fully reconstructed does. Its bare levels, the dipole and the work may therefore be far from a real surface's, and so may the line-up where the crystals hardly bond.", "The joined cell has next to no gap in r²SCAN, so the offsets depend on how the states there are filled.", "The joined cell has rearranged, moving an atom of Bi in BiI₃ by 2.9 Å, and another search could end elsewhere.", "The crystals have begun to react or mix, and the values include that. These atoms have lost at least half of their shortest bonds to their own crystal, and are bonded to the other: 1 I of BiI₃ (from Bi to C) and 1 I of BiI₃ (from Bi to Si).", "The comparison with measurements had no search of the whole zone, and took every spin–orbit shift from r²SCAN, so it doesn't test how the edges of BiI₃ are found here."]}, "run_times": ["structure search with the learned potential PET-MAD and D3 (280 atoms): 1,515 s on 16 vCPUs (AMD EPYC).", "r²SCAN+rVV10 potentials and edges of a bulk crystal in our DFT code, 2 runs (2 to 8 atoms): 6 to 7 s each on 16 vCPUs (AMD EPYC, Intel Xeon).", "HSE06 band edges of a bulk crystal in our DFT code, 2 runs (2 to 8 atoms): 8 to 22 s each on 16 vCPUs (AMD EPYC, Intel Xeon).", "r²SCAN+rVV10 relaxation of a slab in our DFT code, 5 runs (64 to 280 atoms): 171 to 1,811 s each on 16 vCPUs (Intel Xeon).", "r²SCAN+rVV10 single point of a slab in our DFT code, 5 runs (64 to 280 atoms): 118 to 778 s each on 16 vCPUs (AMD EPYC, Intel Xeon).", "HSE06 band edges of BiI₃, at listed points and over the zone, in our DFT code (8 atoms): 42 s on 16 vCPUs (AMD EPYC).", "HSE06 band edges of BiI₃ over the zone, without and with spin–orbit coupling, each started from r²SCAN, in our DFT code (8 atoms): 558 s on 16 vCPUs (Intel Xeon).", "HSE06 band edges of SiC, at listed points and over the zone, in our DFT code (2 atoms): 7 s on 16 vCPUs (Intel Xeon)."]}